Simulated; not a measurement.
{"reaction": "WHF5 + H2 → WH2F4 + HF", "what": "Hydrogenolysis in the gas: one H of H2 takes the place of F on W, and that leaves with the other.", "about": "One reaction of two uncharged molecules in the gas. The first is a precursor for atomic layer or chemical vapour deposition, a fragment of one or the product of its earlier exchanges, and the other a co-reactant, etchant, by-product or radical that it may meet. Such reactions run where doses overlap, and are only analogues of those on a surface. The reaction was listed by rule, so the same pair may react faster in another way, and its molecules may never have been made. Each is taken as a monomer, though some, such as BH3 and many of Al's, dimerise. Formulas show which atoms are joined, and no multiple bonds.", "method": {"program": "PySCF 2.15.1, in Gaussian basis sets with density fitting. Elements beyond Kr have scalar-relativistic core potentials, and lighter ones no relativity.", "search": "The learned potential OrbMol-v2 searched each molecule's shapes, conformers and spins. It sought the path from random guesses with the bonds half made, and by drawing the free molecules together, and followed each saddle down on both sides. Isomers of one complex are taken to interconvert freely.", "structures": "The lowest few forms of each molecule and the lowest path's saddles were relaxed in ωB97X-D3(BJ), in def2-TZVP with def2-SVP on C and H. So were that path's intermediates, and the reactants' complex and the deepest one where the potential binds them by over 34 kJ/mol, in one whole spin. That functional also gave the harmonic vibrations (by finite differences), the dipoles, the Mayer bond orders and the Hirshfeld charges, whose free atoms are spherical, spin-restricted Hartree–Fock ones.", "energies": "Single points on those structures in def2-TZVPD, with no counterpoise correction. ωB97M-V is the main method, and each molecule has the spin that is lowest in it. Open shells are unrestricted, and so is a singlet saddle, pair's complex or molecule with a partly filled d shell, where ωB97X-D3(BJ) finds that lower. Those states were tested for stability only in that functional, from which the others start. The d⁰ molecules of Cr, Ru and Os were tested too, unless a doubt says otherwise, but are taken as open shells only where all four functionals prefer that by 8 kJ/mol or more, since exact exchange favours it. Other singlet molecules are restricted and untested. r²SCAN has no exact exchange, and usually puts barriers too low. Spin–orbit coupling is left out, but for the levels of free O, OH and halogen atoms, which are from separate first-order PBE0 runs in our DFT code.", "CCSD(T)": "On restricted Hartree–Fock orbitals with a frozen core, in def2-TZVPP, plus MP2's change on going to def2-QZVPP. It isn't extrapolated to a complete basis. Transition metals' outer s and p shells, and the d shells of Ga to Br and In to I, are correlated in these valence bases with no counterpoise correction, which overbinds their saddles and complexes (by up to 26 kJ/mol, or 39%, in a few tests in MP2).", "thermal_terms": "Ideal gases at 1 bar, of rigid rotors with unscaled harmonic vibrations, each in one conformer. The entropy of modes under about 100 cm⁻¹ is damped by Grimme's formula. All the methods share these terms.", "rates": "Transition-state theory from the free reactants over each saddle, with Eckart's tunnelling. That is in series with their meeting, as hard spheres 5 Å across, and with the products' parting, by detailed balance with such a meeting (or for a single product, with its falling apart at kT/h). They're forward rates, in the limit of high pressure, with any complex in a steady state. An error of 10 kJ/mol changes one eightfold at 300 °C. The shared entropies' error can be tenfold too, and isn't in the spread."}, "known_errors": ["Against measurements on small molecules, ωB97M-V missed three of our five marks. Its reaction enthalpies are off by 7 kJ/mol on average (8%) in 27 cases with no transition metal, which passed, and by 20 (24%) in 14 with one, which missed. Its 16 rates of abstraction are off threefold on average, which passed. Its 12 other rates are off twentyfold, and their changes between like cases by 106%, which missed. The worst are its only two of transition metals: Ti(NMe2)4 with NH3 is ten million times too slow, for no known reason, and Fe(CO)4 with H2, which changes spin, 20,000 times too fast. Its 20 activation energies are off by 7 kJ/mol (42%), which missed. In that order CCSD(T), which lacks that Ti case, is off by 6%, 16%, elevenfold, eightfold and 21%. Four more cases have no calculated rate. Nearly all the rates are of silanes and germanes, and none is of Mo, W, Ru, Rh or Ir, nor of an exchange between centres, a silylation, an addition to an oxo or a transfer of O.", "In 47 random cases with a rate, most of them small, a separate search from other random starts gave one over ten times higher in 1 (2%), by 300,000 times, and over ten times lower in 2.", "DFT refines only the potential's lowest saddle for a stage, unless that fails. "], "molecules": {"WHF5": {"spin": "singlet", "reacting_bonds": ["W–F 1.84 Å, order 1.08"], "charges_e": ["W +0.91"], "dipole_D": 0.73, "symmetry_number": 1}, "H2": {"spin": "singlet", "reacting_bonds": ["H–H 0.76 Å, order 1.00"], "dipole_D": 0.0, "symmetry_number": 2}, "WH2F4": {"spin": "singlet", "reacting_bonds": ["W–H 1.67 Å, order 0.94"], "charges_e": ["W +0.83"], "dipole_D": 0.91, "symmetry_number": 2}, "HF": {"spin": "singlet", "reacting_bonds": ["H–F 0.93 Å, order 0.97"], "dipole_D": 1.9, "symmetry_number": 1}}, "reaction_enthalpy_at_298_K_kJ_mol": {"ωB97M-V": 76.9, "PW6B95-D3(BJ)": 78.9, "PBE0-D3(BJ)": 71.8, "r²SCAN-D4": 99.8, "CCSD(T)": 71.3, "range": "28.5 kJ/mol, 36% of their mean size", "signs": "agree"}, "of_which_zero_point_kJ_mol": 14.0, "reaction_entropy_at_298_K_J_mol_K": 13.8, "ωB97M-V_reaction_free_energy_at_1_bar_kJ_mol": {"100 °C": 71.5, "200 °C": 70.1, "300 °C": 68.8, "400 °C": 67.7}, "paths": [{"whole_spin": "singlet", "tries": 192, "path": "The lowest found. A lower one may exist.", "stages": [{"saddle_between": "the reactants' complex and the products' complex, by descents in DFT", "imaginary_mode_cm-1": "998i", "enthalpy_over_the_free_reactants_at_298_K_kJ_mol": {"ωB97M-V": 107.5, "PW6B95-D3(BJ)": 107.9, "PBE0-D3(BJ)": 95.8, "r²SCAN-D4": 102.6, "CCSD(T)": 105.5, "range": "12.1 kJ/mol, 12% of their mean size", "signs": "agree"}, "of_which_zero_point_kJ_mol": 15.8, "entropy_at_298_K_J_mol_K": -128.0, "parting": ["W–F 2.11 Å, order 0.52", "H–H 1.04 Å, order 0.35"], "forming": ["W–H 1.83 Å, order 0.54", "H–F 1.19 Å, order 0.40"], "other_bonds_between_the_two": ["W–H 1.96 Å, order 0.22"], "charge_on_the_first_reactants_atoms_e": -0.11, "structure_Å": "W 0.00 0.00 0.00; F 0.26 0.68 -1.69; F -1.43 -1.18 -0.05; F 1.93 0.78 0.38; F -0.03 -0.07 1.83; F 0.94 -1.50 -0.60; H -1.38 0.98 -0.15; H 0.05 1.79 0.37; H 1.06 1.59 0.46"}]}], "rates": {"°C": [100, 200, 300, 400], "log10_rate_constant_cm3_per_molecule_and_s": {"ωB97M-V": [-27.8, -24.6, -22.5, -20.9], "PW6B95-D3(BJ)": [-27.9, -24.6, -22.5, -21.0], "PBE0-D3(BJ)": [-26.2, -23.3, -21.4, -20.0], "r²SCAN-D4": [-27.2, -24.1, -22.0, -20.6], "CCSD(T)": [-27.5, -24.4, -22.3, -20.8], "range": [1.7, 1.3, 1.1, 1.0]}, "ωB97M-V_log10_chance_per_collision": [-19.0, -15.8, -13.7, -12.3], "ωB97M-V_limited_at_300_°C_by": "a saddle", "ωB97M-V_tunnelling_factor_at_the_highest_saddle": [2.0, 1.5, 1.3, 1.2]}, "run_times": ["search over shapes, conformers and spins, with the learned potential OrbMol-v2, 4 runs (2 to 7 atoms): 12 to 25 s each on 4 vCPUs (AMD EPYC, Intel Xeon).", "ωB97X-D3(BJ) relaxations and vibrations, and single points in four functionals, in PySCF, 3 runs (7 atoms): 213 to 595 s each on 8 vCPUs (AMD EPYC, Intel Xeon).", "ωB97X-D3(BJ) relaxations and vibrations, and single points in four functionals, in PySCF, 2 runs (2 atoms): 8 to 10 s each on 4 vCPUs (AMD EPYC).", "search for a reaction's path, with the learned potential OrbMol-v2, 2 runs (9 atoms): 122 to 212 s each on 16 vCPUs (Intel Xeon).", "ωB97X-D3(BJ) saddle search and vibrations, and single points in four functionals, in PySCF (9 atoms): 924 s on 8 vCPUs (AMD EPYC).", "CCSD(T) in a triple-zeta basis, and MP2 in that and a quadruple-zeta one, in PySCF (9 atoms): 1,399 s on 16 vCPUs (AMD EPYC).", "CCSD(T) in a triple-zeta basis, and MP2 in that and a quadruple-zeta one, in PySCF, 2 runs (7 atoms): 315 to 506 s each on 8 vCPUs (AMD EPYC, Intel Xeon).", "CCSD(T) in a triple-zeta basis, and MP2 in that and a quadruple-zeta one, in PySCF, 2 runs (2 atoms): 4 s each on 4 vCPUs (AMD EPYC).", "search for forms with the ligands in other places, with the learned potential OrbMol-v2 (7 atoms): 34 s on 4 vCPUs (Intel Xeon)."]}